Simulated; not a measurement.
{"formula": "IrPt5", "space_group": "Cmmm", "property": "Bader charges", "method": {"name": "r²SCAN, with Bader's analysis of the density", "program": "our DFT code", "known_error": "In our tests on over 100 crystals, our DFT code's and VASP's mean charges of an element differed by 0.01 e in the median, and by about 0.3 e at most, in perchlorates, where our DFT code's match a calculation with all the electrons."}, "notes": ["A Bader charge is not an oxidation state: in a salt it's usually smaller, and in an alloy it also counts how the atoms share the space.", "Our own script averages the atoms' charges, and gives any maximum of the density on a bond between two like atoms of a non-metal or metalloid to those atoms.", "Electrons between the atoms, as in an electride, count as an atom's unless the density has a maximum there.", "The values leave out spin–orbit coupling."], "values": {"mean_charges_e": {"Ir": 0.17, "Pt": -0.03}, "mean_basin_volumes_Å3": {"Ir": 14.8, "Pt": 15.2}}, "structure": {"cell": {"a": 3.919, "b": 11.806, "c": 3.917}, "sites": [["Ir", "2a", 0, 0, 0], ["Pt", "2c", 0.5, 0, 0.5], ["Pt", "4i", 0, 0.3344, 0], ["Pt", "4j", 0, 0.1638, 0.5]], "relaxed_in": "r²SCAN", "starting_structure": "a guess, made by putting other elements into a known structure and scaling its cell"}, "ground_state": {"method": "r²SCAN", "program": "our DFT code", "energy_above_hull_meV_per_atom": 55, "magnetic_order": "none"}, "run_times": {"this_property": ["Our DFT code, r²SCAN single point with Bader charges (6 atoms, 972 k-points): 24 s on 4 vCPUs (AMD EPYC)."]}}